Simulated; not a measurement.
{"formula": "Ba2Pd12P7", "space_group": "P-3", "property": "plasma frequency and Fermi velocity", "method": {"name": "r²SCAN", "program": "The DFT code and BoltzTraP2 26.3.1", "known_error": "In our tests on 28 metals, its plasma frequencies missed the measured ones by 13% in the median and were mostly too high, most of all in the magnets Fe and FeSn, at 1.7 and 2.6 times the measured."}, "notes": ["BoltzTraP2 interpolated the bands from 2474 irreducible k-points. The sums over the Fermi surface are at 300 K, without spin–orbit coupling. The plasma frequency is Drude's, unscreened. All electrons are taken to have one mean free path λ, which isn't calculated. Correlations that make electrons heavier are left out."], "structure": {"cell": {"a": 9.878, "c": 4.141}, "sites": [["Ba", "2d", "1/3", "2/3", 0.2501], ["Pd", "6g", 0.0525, 0.4309, 0.7491], ["Pd", "6g", 0.1031, 0.2418, 0.2646], ["P", "1a", 0, 0, 0], ["P", "6g", 0.1014, 0.6999, 0.747]], "relaxed_in": "r²SCAN", "starting_structure": "a guess, made by putting other elements into a known structure and scaling its cell"}, "values": {"plasma_frequency_eV": 2.51, "rms_fermi_velocity_1e5_m_per_s": 2.56, "resistivity_times_mean_free_path_1e-16_ohm_m2": 22.1, "lowest_plasma_frequency_eV": 2.06, "highest_plasma_frequency_eV": 3.23, "resistivity_times_mean_free_path_along_best_axis_1e-16_ohm_m2": 14.7, "resistivity_times_mean_free_path_along_worst_axis_1e-16_ohm_m2": 29.6}, "ground_state": {"method": "r²SCAN", "program": "dft", "energy_above_hull_meV_per_atom": 64, "magnetic_order": "none"}, "notes_on_the_results": {"notes": ["The plasma frequency is 2.06 eV in the ab plane and 3.23 along c, with a root mean square of 2.51. On their own k-mesh, these sums have 0.61 states per eV and atom at the Fermi level.", "The resistivity times λ is 29.6 × 10⁻¹⁶ Ω m² in the ab plane and 14.7 along c, with a harmonic mean of 22.1."]}, "run_times": {"this_property": ["r²SCAN single point with band energies, 13 runs (21 atoms, 144 k-points): from 24 s (bands at 50 k-points) to 2.1 min (bands at 619 k-points) on 16 vCPUs, summing to 18 min.", "BoltzTraP2, band interpolation and Boltzmann transport, 5 runs (21 atoms): from 2 s (8 bands, 50 irreducible k-points) to 32 s (9 bands, 2,474 irreducible k-points) on 4 vCPUs (AMD EPYC), summing to 50 s.", "Together these used 4.9 vCPU-hours."]}}